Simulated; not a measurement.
{"formula": "Ra(OH)2·H2O", "space_group": "P2_1/m", "property": "effective masses", "method": {"name": "r²SCAN without spin–orbit coupling or phonons, as the bare bands' conductivity masses, averaged over each edge's carriers at 300 K", "program": "The DFT code and BoltzTraP2 26.3.1"}, "notes": ["A carrier's mass is the harmonic mean over directions.", "The distance to the next band is the least at one k-point, among the states within 0.1 eV of the edge.", "Spin–orbit coupling on its heavy atoms can change the masses markedly.", "Coordinates of k are in the reciprocal axes of the conventional cell.", "The remaining notes are on the crystal's structure and ground state.", "Nearly all the compounds of Ra from which the hull is built are copies of like elements' compounds, so a missing competing phase is likelier than usual.", "The gap in r²SCAN is typically 20 to 30% too narrow, by our tests."], "caution": "Some of these results are doubtful; see the notes after them.", "structure": {"cell": {"a": 6.388, "b": 4.291, "c": 7.304, "beta": 114.41}, "sites": [["Ra", "2e", 0.1312, 0.25, 0.2877], ["O", "2e", 0.2108, 0.25, 0.7252], ["O", "2e", 0.6209, 0.25, 0.3732], ["O", "2e", 0.7861, 0.25, 0.9122], ["H", "2e", 0.2627, 0.25, 0.8695], ["H", "2e", 0.6234, 0.25, 0.8786], ["H", "4f", 0.3294, 0.5635, 0.682]], "relaxed_in": "r²SCAN", "starting_structure": "a guess, made by putting other elements into another crystal's structure, with its cell estimated from like compounds, by learned potentials and a fit to DFT's volumes"}, "values": {"electron_mass_mₑ": 0.43, "electron_masses_by_direction_mₑ": {"at 17° from the normal to the bc plane": 0.44, "across that direction": 0.42}, "electron_density_of_states_mass_mₑ": 0.42, "effective_density_of_conduction_states_at_300_K_per_cm3": 6.8e+18, "conduction_bottom_at": "Γ", "distance_to_the_next_conduction_band_eV": 2.03, "hole_mass_mₑ": 12, "hole_masses_by_direction_mₑ": {"along b": 6.7, "at 19° from a": 15, "at 19° from the normal to the ab plane": 34}, "hole_density_of_states_mass_mₑ": 22, "effective_density_of_valence_states_at_300_K_per_cm3": 2.5e+21, "valence_top_at": "near k = (0, 0.4, 0.5)", "distance_to_the_next_valence_band_eV": 0.0}, "ground_state": {"method": "r²SCAN", "program": "dft", "energy_above_hull_meV_per_atom": 0, "magnetic_order": "none"}, "notes_on_the_results": {"notes": ["The valence band comes within 0.02 eV of its top at Γ too."], "on_the_method": {"known_error": "We have no test on bands as narrow as its holes', whose masses depend strongly on the functional, and whose real carriers often hop as small polarons, while in our tests the electrons' masses of 12 semiconductors were 8% off HSE06's."}}, "run_times": {"this_property": ["r²SCAN single point with band energies, 5 runs (16 atoms, 48 k-points): from 6 s (bands at 93 k-points) to 19 s (bands at 289 k-points) on 16 vCPUs (Intel Xeon), summing to 66 s.", "r²SCAN single point with band energies (16 atoms, 48 k-points, bands at 1 k-point): 10 s on 4 vCPUs (Intel Xeon).", "BoltzTraP2, band interpolation and Boltzmann transport (16 atoms, 5 bands, 611 irreducible k-points): 8 s on 4 vCPUs (AMD EPYC).", "Together these used 19 vCPU-minutes."]}}